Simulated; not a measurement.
{"formula": "FrIn3Br8", "space_group": "P-3m1", "property": "orbital make-up of the electronic states", "method": {"name": "r²SCAN+rVV10, with Löwdin's projections of the states", "program": "our DFT code", "known_error": "In our tests on 61 crystals, our DFT code and VASP agreed within 0.05 eV on a centre and 1 point on a share nine times in ten, but another choice of orbitals often changes a share by 10 to 60% of itself, and typically moves a centre by 0.1 eV, or by 0.3 for an early metal's d and 0.7 for a metal's p."}, "notes": ["Our DFT code projects the states on free atoms' orbitals, made orthogonal by Löwdin's method, and our own script averages over energy, so counts and shares are approximate.", "A shell's centre is the mean energy of the middle 80% of its filled states, over all its element's atoms, and its marks are the means around their 10% and 90% points. Its count includes its share of the bonds, so a formally empty shell has one too.", "Energies are from the valence-band top, and states are counted down to −17 eV. A shell may have gaps between its marks, so its centre is a mean and needn't be a level. Weight in a distant band can pull a mark far out, and the centre too.", "The shares of the highest filled and the lowest empty state are means over any states that are degenerate with them. Those within 0.3 eV can differ, since a flatter band nearby can outweigh that state.", "The rest of the states lies in shells that aren't named, such as most elements' outer s, or in no orbital, as between the atoms. Most metals' empty p shells aren't projected on, so their neighbours' counts and shares take in part of that weight.", "These states are calculated without spin–orbit coupling, which would split Br 4p and In 5p.", "The remaining notes are on the crystal's structure and ground state.", "Nearly all the compounds of Fr from which the hull is built are copies of like elements' compounds, so a missing competing phase is likelier than usual.", "The gap of a halide in r²SCAN+rVV10 is typically 25 to 35% too narrow, by our tests."], "values": {"filled_shells": {"In 5s": {"electrons_per_atom": 1.2, "centre_eV": -3.74, "lower_mark_eV": -10.0, "upper_mark_eV": -0.1}, "In 5p": {"electrons_per_atom": 1.2, "centre_eV": null, "lower_mark_eV": null, "upper_mark_eV": -1.7}, "Br 4p": {"electrons_per_atom": 5.4, "centre_eV": -1.65, "lower_mark_eV": -3.6, "upper_mark_eV": -0.9}}, "shares_within_0.3_eV_of_the_valence_band_top_percent": {"Br 4p": 51, "In 5s": 42, "In 5p": 3, "the rest": 4}, "shares_within_0.3_eV_of_the_conduction_band_bottom_percent": {"In 5s": 39, "In 5p": 24, "Br 4p": 24, "the rest": 13}, "shares_of_the_highest_filled_state_percent": {"Br 4p": 49, "In 5s": 44, "In 5p": 3, "the rest": 3}, "shares_of_the_lowest_empty_state_percent": {"In 5s": 39, "In 5p": 26, "Br 4p": 21, "the rest": 15}}, "structure": {"cell": {"a": 7.899, "c": 10.608}, "sites": [["Fr", "1a", 0, 0, 0], ["In", "1b", 0, 0, 0.5], ["In", "2d", "1/3", "2/3", 0.1949], ["Br", "2d", "1/3", "2/3", 0.9588], ["Br", "6i", 0.1615, 0.8385, 0.2818]], "relaxed_in": "r²SCAN+rVV10", "starting_structure": "a guess, made by putting other elements into another crystal's structure, with its cell estimated from like compounds, by learned potentials and a fit to DFT's volumes"}, "ground_state": {"method": "r²SCAN+rVV10", "program": "our DFT code", "energy_above_hull_meV_per_atom": 106, "magnetic_order": "none"}, "notes_on_the_results": {"notes": ["Part of In 5p lies far down, among the s bands, which pull its lower mark down to −14.4 eV, and can pull its centre too, which comes out at −5.56 eV, so neither is given as a value."]}, "run_times": {"this_property": ["Our DFT code, r²SCAN+rVV10 single point with density of states (12 atoms, 48 k-points, 384-point k-mesh for the density of states): 39 s on 16 vCPUs (Intel Xeon)."]}}